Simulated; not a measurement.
{"material": "P-3m1 HfS₂(0001) on P-3m1 Pr₂O₂Se(0001)", "family": "junctions of semiconductors and insulators", "design": {"substrate": "Pr2O2Se", "film": "HfS2", "fit": 1}, "method": "One abrupt interface between two stoichiometric slabs in vacuum, at 0 K, with the film strained to the substrate. Indices are on the axes of each space group's standard setting. Each crystal was relaxed beforehand in r²SCAN+rVV10 in VASP. The learned potential PET-MAD ranked its faces and endings, and with D3 chose the arrangement, and but for magnetic metals and some other magnets set the film's thinning and inner displacements and each slab's far face, which DFT holds as they are. r²SCAN+rVV10 in our DFT code (PAW, 480 eV, dipole correction) relaxed up to 6 Å on each side of the interface, and the same atoms of each slab alone, for up to three pairs of endings. The values are those of the pair with the highest work of separation less the cost of its two cuts, which is the potential's less what the bare slabs gain in DFT. Band edges are those of the unstrained bulk crystals in HSE06, plus any spin–orbit shift from r²SCAN in VASP, lined up by the atoms' potentials in each slab's middle, and followed to the interface along any field there.", "check_against_measurements": {"summary": "The valence offsets were compared with published measurements on 103 pairs, whatever face was measured, and the conduction offsets on 40, many of them derived from measured gaps. They were 0.91 and 0.93 eV off (root mean square). Half of the valence offsets were within 0.38 eV, but 19 missed by over 1 eV, and the worst by 3.9 eV. Sorted afterwards, those with a face that is said to be made neutral by a partly filled plane, or with a warning of a field, did no better than predicting no change, and those with a gap of over 6 eV were about 1.2 eV off. The work and the dipole are unchecked. About a fifth of the library was added after this comparison: most of its magnets, ordered alloys and semimetals, every crystal of over 24 atoms, and those with Pr, Nd or a noble gas.", "properties": {"valence offset": {"bar": "missed, with a mean error in a change of 0.92 eV, against a bar of 0.35 and 1.76 for predicting no change", "least_change_taken_as_resolved": "0.95 eV"}, "conduction offset": {"bar": "missed, with a mean error in a change of 0.70 eV, against a bar of 0.35 and 1.42 for predicting no change", "least_change_taken_as_resolved": "0.95 eV"}}}, "warnings": ["The 4f electrons of Pr are held in the core, as for a trivalent atom, by pslibrary's PAW files with an added f projector that was set by agreement with VASP.", "In real Pr₂O₂Se, 4f levels can lie inside this gap, which may then be narrower, and neither code has them.", "Nothing tests how far the two crystals would react in time, or whether this interface could be grown. Other faces, endings or oxygen contents can give very different values."], "caution": "Some of these results are doubtful; see the notes after them.", "substrate": {"formula": "Pr2O2Se", "space_group": "P-3m1", "lattice_lengths_A": [4.028, 4.028, 7.082], "face": "(0001)", "cells_in_the_ending": 1, "outer_planes_before_relaxing": "O, Pr at 0.6 Å, Se at 2.7 Å", "on_the_relaxed_bare_face": "each element's outermost atom lies at a depth of 0.0 Å for O, 0.6 Å for Pr and 2.6 Å for Se", "hse06_gap_eV": 3.0, "r2scan_rvv10_gap_without_spin_orbit_coupling_eV": 2.47, "spin_orbit_coupling_included": true, "bare_ionisation_energy_eV": 4.86, "bare_electron_affinity_eV": 1.85}, "film": {"formula": "HfS2", "space_group": "P-3m1", "lattice_lengths_A": [3.63, 3.63, 5.885], "face": "(0001)", "cells_in_the_ending": 1, "outer_planes_before_relaxing": "S, Hf at 1.4 Å, S at 2.9 Å", "on_the_relaxed_bare_face": "each element's outermost atom lies at a depth of 0.0 Å for S and 1.5 Å for Hf", "note": "The lattice lengths are the unstrained crystal's, and the bare levels the strained film's.", "hse06_gap_eV": 1.85, "r2scan_rvv10_gap_without_spin_orbit_coupling_eV": 1.33, "spin_orbit_coupling_included": true, "bare_ionisation_energy_eV": 6.65, "bare_electron_affinity_eV": 4.81}, "fit": "4 cells of HfS₂(0001) on 3 of Pr₂O₂Se(0001), with [2-1-10] along [1-100], in 42.2 Å² and 93 atoms; the film is strained by −3.9% and −3.9% in the plane and +3.8% along its normal", "values": {"valence_offset_eV": -1.06, "conduction_offset_eV": -2.22, "work_of_separation_J_per_m2": 0.38, "shortest_distance_across_A": 3.02, "interface_dipole_eV": 0.73, "alignment": "staggered (type II), with the lower conduction edge in HfS₂ and the higher valence edge in Pr₂O₂Se"}, "standard_errors": {}, "definitions": {"valence_offset_eV": "The film's valence edge less the substrate's.", "conduction_offset_eV": "The film's conduction edge less the substrate's.", "work_of_separation_J_per_m2": "The energy to part the interface into two relaxed slabs, with the film still strained.", "shortest_distance_across_A": "The shortest distance between an atom of the substrate and one of the film.", "interface_dipole_eV": "How far joining raises the film's levels against the substrate's, from where a common vacuum level puts them."}, "search": ["the learned potential PET-MAD, with D3's dispersion, relaxed 32 placings, and has a work of separation of 0.69 J/m² for this one", "Pr₂O₂Se ends, before relaxing and in one cell of its face, in O, Pr at 0.6 Å, Se at 2.7 Å", "HfS₂ ends, before relaxing and in one cell of its face, in S, Hf at 1.4 Å, S at 2.9 Å", "the potential has no spin, and was given La in place of Pr"], "other_endings": [], "bonding": "shortest distance across 3.02 Å (S–O, the film's atom first); contacts within 1.17 times their covalent radii and 0.7 Å of both atoms' shortest: S–Pr 2.4 per nm² at 3.29 Å", "structure": {"cell_A": [[0.0, 6.977, 0.0], [-6.043, -3.489, 0.0], [0.0, 0.0, 57.6]], "symbols": "O Pr Se Pr O O Pr Se Pr O O Pr Se Pr O O Pr Se Pr O O Pr Se Pr O O Pr Se Pr O O Pr Se Pr O O Pr Se Pr O O Pr Se Pr O S Hf S S Hf S S Hf S S Hf S S Hf S S Hf S S Hf S S Hf S S Hf S S Hf S S Hf S S Hf S S Hf S S Hf S S Hf S S Hf S", "substrate_atoms": 45, "positions_from_the_learned_potential_A": [[-4.03, 2.32, 7.1], [-2.02, 1.16, 7.67], [-4.03, 0.0, 9.76], [-4.03, 2.33, 11.85], [-2.01, 1.16, 12.47], [-4.03, 2.33, 14.24], [-2.01, 1.16, 14.86], [-4.03, 0.0, 16.9], [-4.03, 2.33, 18.93], [-2.01, 1.16, 19.55], [-4.03, 2.33, 21.32], [-2.02, 1.17, 22.0], [-4.01, 0.01, 24.02], [-4.03, 2.33, 26.2], [-1.99, 1.18, 26.57], [-0.0, 2.32, 7.1], [-4.03, -2.33, 7.67], [-0.0, 0.0, 9.76], [-0.0, 2.33, 11.85], [-4.03, -2.33, 12.47], [-0.0, 2.33, 14.24], [-4.03, -2.33, 14.86], [0.0, 0.0, 16.9], [-0.0, 2.33, 18.93], [-4.03, -2.33, 19.55], [-0.0, 2.33, 21.32], [-4.03, -2.32, 22.0], [-0.0, 6.96, 24.02], [-0.0, 2.33, 26.13], [-4.04, -2.32, 26.57], [-2.02, 5.81, 7.1], [-0.0, 4.65, 7.67], [-2.02, 3.49, 9.76], [-2.01, 5.81, 11.85], [-0.0, 4.65, 12.47], [-2.01, 5.81, 14.24], [-0.0, 4.65, 14.86], [-2.01, 3.49, 16.9], [-2.01, 5.81, 18.93], [-0.0, 4.65, 19.55], [-2.01, 5.81, 21.32], [-0.0, 4.65, 22.0], [-2.03, 3.5, 24.02], [-2.01, -1.16, 26.22], [-0.0, 4.64, 26.58], [-4.98, 0.68, 50.5], [-0.95, 4.16, 48.99], [-5.98, 2.42, 47.49], [-4.98, 0.67, 44.44], [-0.95, 4.16, 42.94], [-5.98, 2.42, 41.44], [-4.98, 0.67, 38.34], [-0.95, 4.16, 36.83], [-5.98, 2.42, 35.33], [-4.98, 0.66, 32.35], [-0.94, 4.15, 30.87], [-5.99, 2.43, 29.34], [-4.98, -2.81, 50.5], [-0.95, 0.67, 48.99], [-5.98, -1.06, 47.49], [-4.98, -2.82, 44.44], [-0.95, 0.67, 42.94], [-5.98, -1.07, 41.44], [-4.98, -2.82, 38.34], [-0.95, 0.67, 36.83], [-5.98, -1.07, 35.33], [-4.99, -2.83, 32.35], [-0.96, 0.66, 30.87], [-5.99, -1.09, 29.34], [-1.96, 2.42, 50.5], [-3.97, 2.42, 48.99], [-2.96, 4.17, 47.49], [-1.96, 2.42, 44.44], [-3.97, 2.42, 42.94], [-2.96, 4.16, 41.44], [-1.96, 2.42, 38.34], [-3.97, 2.42, 36.83], [-2.96, 4.16, 35.33], [-1.96, 2.41, 32.35], [-3.97, 2.4, 30.86], [-2.95, 4.14, 29.34], [-1.96, -1.07, 50.5], [-3.97, -1.07, 48.99], [-2.96, 0.68, 47.49], [-1.96, -1.07, 44.44], [-3.97, -1.07, 42.94], [-2.96, 0.67, 41.44], [-1.96, -1.07, 38.34], [-3.97, -1.07, 36.83], [-2.96, 0.67, 35.33], [-1.96, -1.09, 32.35], [-3.97, -1.1, 30.87], [-2.99, 0.65, 29.35]], "relaxed_positions_A": [[-4.03, 2.32, 7.1], [-2.02, 1.16, 7.67], [-4.03, 0.0, 9.76], [-4.03, 2.33, 11.85], [-2.01, 1.16, 12.47], [-4.03, 2.33, 14.24], [-2.01, 1.16, 14.86], [-4.03, 0.0, 16.9], [-4.03, 2.33, 18.93], [-2.01, 1.16, 19.55], [-4.03, 2.33, 21.32], [-2.02, 1.16, 21.95], [-4.03, -0.0, 23.98], [-4.02, 2.32, 26.05], [-2.01, 1.16, 26.55], [-0.0, 2.32, 7.1], [-4.03, -2.33, 7.67], [-0.0, 0.0, 9.76], [0.0, 2.33, 11.85], [-4.03, -2.33, 12.47], [0.0, 2.33, 14.24], [-4.03, -2.33, 14.86], [0.0, 0.0, 16.9], [0.0, 2.33, 18.93], [-4.03, -2.33, 19.55], [0.0, 2.33, 21.32], [-4.03, -2.33, 21.95], [0.0, 6.97, 23.98], [0.01, 2.32, 26.06], [-4.03, -2.33, 26.55], [-2.02, 5.81, 7.1], [-0.0, 4.65, 7.67], [-2.02, 3.49, 9.76], [-2.01, 5.81, 11.85], [0.0, 4.65, 12.47], [-2.01, 5.81, 14.24], [0.0, 4.65, 14.86], [-2.01, 3.49, 16.9], [-2.01, 5.81, 18.93], [0.0, 4.65, 19.55], [-2.01, 5.81, 21.32], [-0.0, 4.65, 21.95], [-2.02, 3.49, 23.98], [-2.01, -1.17, 26.05], [0.0, 4.64, 26.55], [-4.98, 0.68, 50.51], [-0.95, 4.16, 49.0], [-5.98, 2.42, 47.5], [-4.98, 0.67, 44.45], [-0.95, 4.16, 42.95], [-5.98, 2.42, 41.45], [-4.98, 0.67, 38.35], [-0.95, 4.16, 36.85], [-5.98, 2.42, 35.34], [-4.98, 0.67, 32.37], [-0.95, 4.16, 30.88], [-5.98, 2.42, 29.37], [-4.98, -2.81, 50.51], [-0.95, 0.67, 49.0], [-5.98, -1.06, 47.5], [-4.98, -2.82, 44.45], [-0.95, 0.67, 42.95], [-5.98, -1.07, 41.45], [-4.98, -2.82, 38.35], [-0.95, 0.67, 36.85], [-5.98, -1.07, 35.34], [-4.98, -2.81, 32.37], [-0.95, 0.67, 30.88], [-5.99, -1.08, 29.35], [-1.95, 2.42, 50.51], [-3.97, 2.42, 49.0], [-2.96, 4.17, 47.5], [-1.96, 2.42, 44.45], [-3.97, 2.42, 42.95], [-2.96, 4.16, 41.45], [-1.96, 2.42, 38.35], [-3.97, 2.42, 36.85], [-2.96, 4.16, 35.34], [-1.95, 2.42, 32.37], [-3.97, 2.41, 30.88], [-2.96, 4.15, 29.37], [-1.95, -1.07, 50.51], [-3.97, -1.07, 49.0], [-2.96, 0.68, 47.5], [-1.96, -1.07, 44.45], [-3.97, -1.07, 42.95], [-2.96, 0.67, 41.45], [-1.96, -1.07, 38.35], [-3.97, -1.07, 36.85], [-2.96, 0.67, 35.34], [-1.95, -1.07, 32.37], [-3.97, -1.08, 30.88], [-2.97, 0.67, 29.37]], "largest_force_eV_per_A": 0.037}, "notes_on_the_results": {"warnings": ["The slab of Pr₂O₂Se carries a field, by which its levels are put 0.24 eV higher at the interface than in its middle. The values are less sure for that.", "In the slab of HfS₂, the elements' potentials have shifted from the bulk's by amounts that differ by 0.39 eV, and their mean places its edges.", "The joined cell has next to no gap in r²SCAN, so the offsets depend on how the states there are filled."]}, "run_times": ["structure search with the learned potential PET-MAD and D3 (93 atoms): 107 s on 16 vCPUs (AMD EPYC).", "r²SCAN+rVV10 potentials and edges of a bulk crystal in our DFT code, 2 runs (3 to 5 atoms): 5 to 7 s each on 16 vCPUs (AMD EPYC).", "HSE06 band edges of a bulk crystal in our DFT code (5 atoms): 22 s on 16 vCPUs (AMD EPYC).", "HSE06 band edges of a bulk crystal in our DFT code (3 atoms): 8 s on 16 vCPUs (AMD EPYC).", "r²SCAN+rVV10 relaxation of a slab in our DFT code, 3 runs (45 to 93 atoms): 48 to 720 s each on 16 vCPUs (AMD EPYC, Intel Xeon).", "r²SCAN+rVV10 single point of a slab in our DFT code, 3 runs (45 to 93 atoms): 31 to 264 s each on 16 vCPUs (AMD EPYC, Intel Xeon)."]}